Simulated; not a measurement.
{"property": "binding of a point defect to a dislocation", "host": "Cu", "host_structure": "fcc", "dislocation": "1/2⟨110⟩ 60° dislocation", "burgers_vector": "1/2⟨110⟩, 2.52 Å long", "line": "⟨110⟩", "glide_plane": "{111}", "defect": "Ir in place of Cu", "series": ["Substitutes for Cu, and its vacancy, at the 1/2⟨110⟩ 60° dislocation in Cu, by defect", "Ir in place of Cu at the dislocations of Cu, by dislocation", "Substitutional Ir at the 1/2⟨110⟩ 60° dislocation in fcc elements, by host"], "definition": "The defect's energy in the perfect crystal less that at its best place found at the core, each over the same cell without it, so that a positive value means attraction. The defect is defined by the atoms added and removed, and may take any shape.", "cell": "A periodic cell of 630 atoms, 7.6 Å long along the line, has two straight dislocations of opposite sign. Each lies 22 Å from the nearest other, and the cell was strained to cancel its mean normal stresses across the line, which leaves shear stresses of up to 0.9 GPa. Like dislocations repeat every 38 Å on a glide plane, which makes a split or spread core narrower than a lone one. One dislocation takes the defect.", "method": "Plane-wave PAW DFT in our DFT code, at 0 K, with no vibrations or spin–orbit coupling. Every run has a cutoff of 330 eV (the middle of its fade, and below the program's default for many elements), with our DFT code's larger frozen core for Cu, and Gaussian smearing of 0.25 eV. PBEsol relaxed the structures, at its own lattice. The values in r²SCAN and RPBE are single points on those, scaled to each one's own volume. Each supercell's energy follows our DFT code's search for lower electronic states, magnetic ones included. The reference is a perfect supercell of 243 atoms with the same length along the line. Forces are under 0.02 eV/Å, with the atoms over 10 Å across the line from the defect held, on a 1×1×2 k-mesh that is shifted by a quarter step. Half-shifted meshes of 2×3×8 and 3×3×8 in the two cells, run from the same moments with no new search, change PBEsol's binding by +0.06 eV, which is added to each method's value. They also decide between places within 0.08 eV.", "search": "At the core the learned potential PET-MAD made 42 relaxations, from unlike sites and from random leaps. DFT relaxed 4 structures: the lowest of those and some sites picked for their strain or bonding. The perfect crystal was searched likewise, with 1 in DFT.", "known_errors": "This kind of calculation narrowly missed its check against measurements. r²SCAN gave 9 of 13 bindings within a factor of 1.5 (median error 18%), while H in Al, N in Fe, O in Ta and Ag in Al were 36 to 70% too weak. Differences between like cases had 13 of 16 signs right, but a median error of 53%, where 50% was allowed. That covers only the hosts Al, Fe, Ni, Cu, Ag, Ta and W. In a test with embedded-atom potentials, this cell bound a vacancy 15% more strongly in Al and 26% more strongly in Cu than a cell over twice as wide. In 5 DFT repeats, a line at least half as long again changed the binding by 0.015 eV (3%) on average. In 11 random cases, a search twice as wide and from another seed changed none by over 0.03 eV (3%). On nine bindings in Al, Cu, Mo and W, eight of them in smaller cells, r²SCAN in VASP differed by 0.012 eV (2%) on average, and by at most 0.035 eV (9%). On 27 in Al, Nb and Ta it differed by 0.029 eV (4%) on average, and most for Fe, whose moments differed too: by 0.12 eV (14%) in Ta, and by 0.23 eV in Nb, where our DFT code found no binding. In 58 tests of r²SCAN, PBEsol and RPBE on small cells, these settings gave forces within 0.5% of those at 600 eV with the default cores.", "binding_energy_eV": {"PBEsol": 0.08, "r²SCAN": 0.07, "RPBE": 0.02}, "agreement": "At least one is within 0.03 eV of zero, so the sign is unsure. They span 0.06 eV, or 106% of their mean size.", "by_place": {"about": "PBEsol's binding at each unlike place that it relaxed, on the relaxations' mesh, plus the finer meshes' change of the best place's binding. So the other rows can be 0.1 eV off.", "columns": ["x from the core's middle (Å)", "y", "the clean site's volume (% over the crystal's)", "nearest atoms", "binding (eV)"], "rows": [[-3.2, 1.2, 5.9, "13 Cu at 2.50–2.93 Å", 0.08], [-0.9, 1.2, 4.6, "12 Cu at 2.50–2.68 Å", 0.06], [15.7, -0.4, -0.2, "12 Cu at 2.54–2.56 Å", 0.0, "between the dislocations"], [-3.4, -0.8, -2.9, "12 Cu at 2.47–3.05 Å", -0.19]]}, "structures_in_PBEsol": {"about": "Of the main states. Atoms are given in Å from the guest, with z along the line, and at the core y normal to {111}. The crystal's nearest neighbours are 2.52 Å apart. A Löwdin charge depends on its basis, and suits only a comparison of the two places.", "clean_core": {"atoms_unlike_the_crystal's_by_common_neighbour_analysis_in_2.52_ang_of_line": {"hcp": 6, "other": 5}}, "at_the_core": {"ang_from_the_core's_middle": 3.5, "side": "away from the extra half-plane (stretched)", "clean_site's_Voronoi_volume_percent_over_the_crystal's": 5.9, "nearest_atoms": "13 Cu at 2.50–2.93 Å", "ang_off_its_site": 0.02, "host_atoms_that_moved_over_0.3_bonds": 0, "Lowdin_charge_e": -0.47, "moment_added_to_the_cell_muB": 0.0, "atoms": ["Ir 0.00 0.00 0.00", "Cu -0.09 -2.16 1.24", "Cu -0.09 -2.15 -1.32", "Cu -0.80 2.10 -1.19", "Cu -0.02 0.00 -2.54", "Cu -0.02 0.01 2.55", "Cu 1.51 2.07 0.10", "Cu -0.79 2.08 1.35", "Cu 2.34 0.02 -1.25", "Cu 2.34 0.03 1.27", "Cu -2.35 0.10 -1.26", "Cu -2.35 0.10 1.27", "Cu 1.94 -2.07 -0.05", "Cu -2.13 -2.01 -0.03", "Cu 1.48 2.04 -2.42", "Cu 1.49 2.04 2.63", "Cu -3.07 2.16 0.07"]}, "in_the_perfect_crystal": {"nearest_atoms": "12 Cu at 2.54–2.55 Å", "ang_off_its_site": 0.0, "host_atoms_that_moved_over_0.3_bonds": 0, "Lowdin_charge_e": -0.49, "moment_added_to_the_cell_muB": 0.0, "atoms": ["Ir 0.00 0.00 0.00", "Cu 0.00 0.00 -2.54", "Cu 0.00 0.00 2.55", "Cu -2.21 0.00 -1.27", "Cu -0.74 2.09 -1.27", "Cu 2.21 0.00 1.27", "Cu -1.47 -2.08 0.00", "Cu 0.74 -2.08 -1.27", "Cu 1.47 2.08 0.00", "Cu 0.74 -2.09 1.27", "Cu 2.21 0.00 -1.27", "Cu -0.74 2.09 1.28", "Cu -2.21 0.00 1.27", "Cu 1.46 2.06 -2.52", "Cu -1.46 -2.06 -2.52", "Cu -1.46 -2.06 2.53", "Cu 1.46 2.06 2.53", "Cu -2.92 2.06 0.00", "Cu 2.92 -2.06 0.00"]}}, "run_times": ["PBEsol relaxation of the host alone in the dipole's cell, with a search for lower electronic states, in our DFT code (630 atoms): 127 s on one H100.", "a search of a defect's sites and shapes, with the learned potential PET-MAD, 2 runs (243 to 630 atoms): 149 to 218 s each on 16 vCPUs (AMD EPYC).", "PBEsol relaxation of the defect in the dipole's cell, with a search for lower electronic states, in our DFT code, 2 runs (630 atoms): 123 to 130 s each on one H100.", "PBEsol relaxation of the defect in the dipole's cell, with a search for lower electronic states, in our DFT code, 2 runs (630 atoms): 114 s each on one H200.", "PBEsol single point of the host alone in the dipole's cell, on a finer mesh, in our DFT code (630 atoms): 132 s on one H100.", "PBEsol single point of the defect in the dipole's cell, on a finer mesh, in our DFT code (630 atoms): 109 s on one H200.", "PBEsol single point of the defect in the dipole's cell, on a finer mesh, in our DFT code (630 atoms): 152 s on one H100.", "r²SCAN single point of the defect in the dipole's cell, with a search for lower electronic states, in our DFT code (630 atoms): 192 s on one H200.", "r²SCAN single point of the host alone in the dipole's cell, with a search for lower electronic states, in our DFT code (630 atoms): 168 s on one H200.", "RPBE single point of the defect in the dipole's cell, with a search for lower electronic states, in our DFT code (630 atoms): 121 s on one H200.", "RPBE single point of the host alone in the dipole's cell, with a search for lower electronic states, in our DFT code (630 atoms): 108 s on one H200.", "PBEsol relaxation of the host alone in the perfect supercell, with a search for lower electronic states, in our DFT code (243 atoms): 452 s on 16 vCPUs (AMD EPYC).", "PBEsol relaxation of the defect in the perfect supercell, with a search for lower electronic states, in our DFT code (243 atoms): 489 s on 16 vCPUs (AMD EPYC).", "PBEsol single point of the host alone in the perfect supercell, on a finer mesh, in our DFT code (243 atoms): 25 s on one H100.", "PBEsol single point of the defect in the perfect supercell, on a finer mesh, in our DFT code (243 atoms): 23 s on one H200.", "r²SCAN single point of the defect in the perfect supercell, with a search for lower electronic states, in our DFT code (243 atoms): 810 s on 16 vCPUs (AMD EPYC).", "r²SCAN single point of the host alone in the perfect supercell, with a search for lower electronic states, in our DFT code (243 atoms): 711 s on 16 vCPUs (AMD EPYC).", "RPBE single point of the defect in the perfect supercell, with a search for lower electronic states, in our DFT code (243 atoms): 484 s on 16 vCPUs (AMD EPYC).", "RPBE single point of the host alone in the perfect supercell, with a search for lower electronic states, in our DFT code (243 atoms): 420 s on 16 vCPUs (AMD EPYC)."]}